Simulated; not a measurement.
{"material": "P6/mmm TaB₂(10-11) on P2₁/m ZrSe₃(001)", "family": "metals on semiconductors and insulators", "design": {"substrate": "ZrSe3", "film": "TaB2", "fit": 1}, "method": "One abrupt interface between two stoichiometric slabs in vacuum, at 0 K, with the film strained to the substrate. Each crystal was relaxed beforehand in r²SCAN+rVV10 in VASP. The learned potential PET-MAD ranked its faces and endings, and with D3 chose the arrangement, and but for a ferromagnet set the film's thinning and inner displacements and each slab's far face, which DFT holds as they are. r²SCAN+rVV10 in our DFT code (PAW, 480 eV, dipole correction) relaxed up to 6 Å on each side of the interface, and the same atoms of each slab alone, for up to three pairs of endings. The values are those of the pair with the highest work of separation less what its two cuts cost in the potential. Band edges are those of the unstrained bulk crystals in HSE06, plus any spin–orbit shift from r²SCAN in VASP, lined up by the atoms' potentials in each slab's middle, and followed to the interface along any field there.", "check_against_measurements": {"summary": "The barriers were compared with published measurements on 249 pairs, whatever face was measured and with a pair's two barriers related by its measured gap, and were 0.45 eV off for electrons and 0.53 for holes (root mean square), with the largest misses on wide gaps. Their differences between two substrates under one metal beat predicting none, though for electrons only narrowly without the gaps of over 5 eV, but those between two metals on one substrate didn't: they were 0.44 eV off against 0.38, though 70% of those measured at 0.2 eV or more had the right sign. The works were compared with those of 62 pairs, mostly from liquid drops on ceramics or glass and then raised by 28% (the median by which the solid metals' calculated surface energies exceed their liquids' measured surface tensions), and were 0.76 J/m² too high on average, most of all on nitrides, SiC and diamond, and their differences were worse than predicting none (1.04 against 0.54 J/m²). The dipole is unchecked. Where two metals' barriers were calculated to differ by 0.65 eV or more, the measured difference was typically a third of that, so a ranking of metals is the calculation's, and may not hold in real contacts. The 25 electron barriers that were calculated at 0.6 eV or less, with 1.5 eV or more for holes, were 0.5 eV too low on average. About a fifth of the library was added after this comparison: most of its magnets, ordered alloys and semimetals, every crystal of over 24 atoms, and those with Pr, Nd or a noble gas. Eleven electron barriers with those metals, seven of them Cr's, were then 0.77 eV off, or 0.43 without Cr on BN, which was 2.2 eV too low. Three more were stopped unfinished.", "properties": {"electron barrier": {"bar": "missed, with an error in a change of substrate of 0.63 eV, against a bar of 0.40 and 1.31 for predicting no change", "least_change_taken_as_resolved": "0.65 eV"}, "hole barrier": {"bar": "missed, with an error in a change of substrate of 0.80 eV, against a bar of 0.40 and 1.71 for predicting no change", "least_change_taken_as_resolved": "0.8 eV"}}, "failed": {"a barrier's change between two metals on one substrate": "an error of 0.44 eV, against a bar of 0.40 and 0.38 for predicting no change", "work of separation": "an error in a change of 1.04 J/m², against a bar of 0.45 and 0.54 for predicting no change"}}, "known_limit": "Against measurements of liquid metals on crystals with a gap, this method's works of separation did worse than predicting no change. They are those of ideal, clean faces, and can be many times the measured ones, above all on diamond, SiC and nitrides.", "warnings": ["Nothing tests whether the two crystals would react, or whether this interface could be grown. Other faces, endings or oxygen contents can give very different values."], "caution": "Some of these results are doubtful; see the notes after them.", "substrate": {"formula": "ZrSe3", "space_group": "P2_1/m", "lattice_lengths_A": [5.418, 3.761, 9.544], "face": "(001)", "cells_in_the_ending": 1, "outer_planes_before_relaxing": "Se₂, Zr at 1.7 Å, Se at 2.6 Å", "hse06_gap_eV": 0.95, "spin_orbit_coupling_included": true, "bare_ionisation_energy_eV": 5.69, "bare_electron_affinity_eV": 4.74}, "film": {"formula": "TaB2", "space_group": "P6/mmm", "lattice_lengths_A": [3.082, 3.082, 3.31], "face": "(10-11)", "cells_in_the_ending": 1, "outer_planes_before_relaxing": "B, Ta at 0.3 Å, B at 0.7 Å, B at 2.1 Å", "bare_work_function_eV": 4.54}, "fit": "6 cells of TaB₂(10-11) on 4 of ZrSe₃(001), with [11-2-3] along [1-20], in 81.5 Å² and 204 atoms; the film is strained by +3.6% and +0.0% in the plane and −0.3% along its normal", "values": {"electron_barrier_eV": 0.23, "hole_barrier_eV": 0.71, "work_of_separation_J_per_m2": 0.83, "shortest_distance_across_A": 2.08, "interface_dipole_eV": -0.44}, "standard_errors": {"electron_barrier_eV": 0.2, "hole_barrier_eV": 0.2}, "definitions": {"electron_barrier_eV": "The substrate's conduction edge less the Fermi level.", "hole_barrier_eV": "The Fermi level less the substrate's valence edge.", "work_of_separation_J_per_m2": "The energy to part the interface into two relaxed slabs, with the film still strained.", "shortest_distance_across_A": "The shortest distance between an atom of the substrate and one of the film.", "interface_dipole_eV": "How far joining raises the film's levels against the substrate's, from where a common vacuum level puts them.", "standard_errors": "Rough allowances for tied endings, a field in a slab or charge in r²SCAN's bands. They aren't statistical, and leave out the method's own error."}, "search": ["the learned potential PET-MAD, with D3's dispersion, relaxed 32 placings, and has a work of separation of 1.01 J/m² for this one", "ZrSe₃ ends, before relaxing and in one cell of its face, in Se₂, Zr at 1.7 Å, Se at 2.6 Å", "TaB₂ ends, before relaxing and in one cell of its face, in B, Ta at 0.3 Å, B at 0.7 Å, B at 2.1 Å"], "other_endings": [], "bonding": "shortest distance across 2.08 Å (B–Se, the film's atom first); contacts within 1.17 times their covalent radii and 0.7 Å of both atoms' shortest: B–Se 1.2 per nm² at 2.08 Å, Ta–Se 6.1 per nm² at 2.64–2.96 Å", "structure": {"cell_A": [[7.522, 5.418, 0.0], [-7.522, 5.418, 0.0], [0.0, 0.0, 51.84]], "symbols": "Se Se Zr Se Se Zr Se Se Se Se Zr Se Se Zr Se Se Se Se Zr Se Se Zr Se Se Se Se Zr Se Se Zr Se Se Se Se Zr Se Se Zr Se Se Se Se Zr Se Se Zr Se Se Se Se Zr Se Se Zr Se Se Se Se Zr Se Se Zr Se Se Se Se Zr Se Se Zr Se Se Se Se Zr Se Se Zr Se Se Se Se Zr Se Se Zr Se Se Se Se Zr Se Se Zr Se Se B Ta B B Ta B B Ta B B Ta B B Ta B B Ta B B Ta B B Ta B B Ta B B Ta B B Ta B B Ta B B Ta B B Ta B B Ta B B Ta B B Ta B B Ta B B Ta B B Ta B B Ta B B Ta B B Ta B B Ta B B Ta B B Ta B B Ta B B Ta B B Ta B B Ta B B Ta B B Ta B B Ta B B Ta B B Ta B B Ta B", "substrate_atoms": 96, "positions_from_the_learned_potential_A": [[4.7, 5.23, 6.67], [-2.83, 7.57, 6.7], [-0.94, 6.4, 8.32], [-0.94, 9.11, 9.31], [-2.82, 6.4, 10.3], [4.7, 3.69, 11.29], [-0.94, 7.91, 12.89], [6.58, 4.84, 12.95], [-2.82, 6.47, 16.13], [4.7, 3.41, 16.19], [-0.94, 7.63, 17.79], [6.58, 4.92, 18.76], [-2.82, 7.63, 19.78], [4.7, 4.92, 20.75], [-0.94, 9.14, 22.36], [-0.94, 6.08, 22.41], [-2.82, 7.71, 25.59], [4.7, 4.64, 25.65], [-0.94, 8.86, 27.26], [-1.0, 6.19, 28.26], [4.73, 3.47, 29.31], [-2.87, 6.22, 30.29], [6.56, 5.05, 31.92], [-1.68, 7.46, 32.64], [0.94, 5.23, 6.67], [0.93, 2.16, 6.7], [-4.7, 6.4, 8.32], [2.82, 3.69, 9.31], [0.94, 0.98, 10.3], [0.94, 3.69, 11.29], [2.82, 2.49, 12.89], [2.82, 4.84, 12.95], [0.94, 1.06, 16.13], [0.94, 3.41, 16.19], [2.82, 2.21, 17.79], [2.82, 4.92, 18.76], [0.94, 2.21, 19.78], [0.94, 4.92, 20.75], [2.82, 3.72, 22.36], [-4.7, 6.08, 22.41], [0.94, 2.29, 25.59], [0.94, 4.64, 25.65], [2.82, 3.45, 27.26], [-4.73, 6.15, 28.34], [0.98, 3.45, 29.19], [0.95, 0.84, 30.36], [2.76, 4.98, 31.86], [2.66, 2.31, 31.88], [-6.58, 5.23, 6.67], [0.93, 7.57, 6.7], [2.82, 6.4, 8.32], [-4.7, 3.69, 9.31], [0.94, 6.4, 10.3], [0.94, 9.11, 11.29], [2.82, 7.91, 12.89], [-4.7, 4.84, 12.95], [0.94, 6.47, 16.13], [0.94, 8.83, 16.19], [2.82, 7.63, 17.79], [-4.7, 4.92, 18.76], [0.94, 7.63, 19.78], [-6.58, 4.92, 20.75], [-4.7, 3.72, 22.36], [2.82, 6.08, 22.41], [0.94, 7.71, 25.59], [0.94, 10.06, 25.65], [-4.7, 3.45, 27.26], [2.9, 6.13, 28.19], [0.89, 8.86, 29.28], [1.03, 6.13, 30.04], [-4.58, 4.82, 31.93], [2.75, 7.48, 31.61], [-2.82, 5.23, 6.67], [-2.83, 2.16, 6.7], [-0.94, 0.98, 8.32], [-0.94, 3.69, 9.31], [4.7, 6.4, 10.3], [-2.82, 3.69, 11.29], [-0.94, 2.49, 12.89], [-0.94, 4.84, 12.95], [4.7, 6.47, 16.13], [-2.82, 3.41, 16.19], [-0.94, 2.21, 17.79], [-0.94, 4.92, 18.76], [-2.82, 2.21, 19.78], [-2.82, 4.92, 20.75], [-0.94, 3.72, 22.36], [6.58, 6.08, 22.41], [-2.82, 2.29, 25.59], [-2.82, 4.64, 25.65], [-0.94, 3.45, 27.26], [-0.9, 0.78, 28.32], [-2.84, 3.49, 29.2], [4.71, 6.26, 30.25], [-0.83, 4.86, 31.55], [-0.98, 2.38, 31.81], [1.06, 8.58, 45.17], [-1.23, 7.98, 44.77], [0.19, 10.02, 44.82], [-6.69, 5.55, 43.15], [1.02, 8.52, 42.79], [-5.09, 5.14, 42.46], [-0.66, 8.82, 41.08], [-6.76, 5.45, 40.74], [0.92, 8.38, 40.39], [1.58, 9.33, 39.01], [-0.78, 8.65, 38.67], [-6.88, 5.29, 38.32], [0.06, 7.15, 36.96], [1.47, 9.18, 36.65], [-0.87, 8.55, 36.28], [-0.21, 9.48, 34.8], [-0.02, 7.03, 34.66], [1.36, 9.05, 34.33], [-2.7, 5.87, 45.17], [-4.99, 5.27, 44.77], [-3.58, 7.31, 44.82], [-2.92, 8.26, 43.15], [-2.74, 5.82, 42.79], [-1.33, 7.85, 42.46], [-4.42, 6.11, 41.08], [-3.0, 8.15, 40.74], [-2.84, 5.68, 40.39], [-2.18, 6.62, 39.01], [-4.53, 5.95, 38.66], [-3.12, 7.99, 38.33], [-3.71, 4.44, 36.93], [-2.28, 6.5, 36.61], [-4.62, 5.83, 36.25], [-3.98, 6.76, 34.81], [-3.86, 4.3, 34.56], [-2.41, 6.31, 34.21], [6.07, 4.97, 45.17], [3.78, 4.37, 44.77], [5.2, 6.41, 44.82], [-1.67, 1.94, 43.15], [6.04, 4.91, 42.79], [-0.07, 1.53, 42.46], [4.35, 5.21, 41.08], [-1.75, 1.83, 40.74], [5.93, 4.77, 40.39], [6.59, 5.72, 39.01], [4.24, 5.05, 38.67], [-1.86, 1.68, 38.32], [-2.46, 8.97, 36.97], [6.48, 5.59, 36.61], [4.15, 4.95, 36.26], [4.8, 5.87, 34.68], [-2.56, 8.84, 34.68], [6.39, 5.4, 34.09], [2.31, 2.26, 45.17], [0.02, 1.66, 44.77], [1.44, 3.7, 44.82], [2.09, 4.64, 43.15], [2.27, 2.2, 42.79], [3.69, 4.24, 42.46], [0.59, 2.5, 41.08], [2.01, 4.54, 40.74], [2.17, 2.06, 40.39], [2.83, 3.01, 39.01], [0.48, 2.34, 38.66], [1.9, 4.38, 38.33], [-6.22, 6.25, 36.94], [2.73, 2.88, 36.61], [0.39, 2.22, 36.22], [1.05, 3.15, 34.67], [-6.31, 6.07, 34.64], [2.64, 2.66, 34.1], [3.57, 6.77, 45.17], [1.28, 6.17, 44.77], [2.69, 8.22, 44.82], [-4.18, 3.74, 43.15], [3.53, 6.72, 42.79], [-2.58, 3.34, 42.46], [1.85, 7.01, 41.08], [-4.25, 3.64, 40.74], [3.43, 6.58, 40.39], [4.08, 7.53, 39.01], [1.74, 6.85, 38.67], [-4.36, 3.48, 38.33], [2.57, 5.34, 36.95], [3.99, 7.39, 36.62], [1.67, 6.72, 36.27], [2.29, 7.66, 34.72], [2.45, 5.2, 34.58], [3.91, 7.3, 34.26], [-0.2, 4.06, 45.17], [-2.49, 3.46, 44.77], [-1.07, 5.51, 44.82], [-0.42, 6.45, 43.15], [-0.23, 4.01, 42.79], [1.18, 6.04, 42.46], [-1.91, 4.3, 41.08], [-0.49, 6.35, 40.74], [-0.34, 3.87, 40.39], [0.32, 4.82, 39.01], [-2.03, 4.14, 38.66], [-0.61, 6.19, 38.33], [-1.2, 2.64, 36.93], [0.23, 4.68, 36.62], [-2.12, 4.03, 36.22], [-1.47, 4.94, 34.74], [-1.31, 2.49, 34.55], [0.15, 4.59, 34.25]], "relaxed_positions_A": [[4.7, 5.23, 6.67], [-2.83, 7.57, 6.7], [-0.94, 6.4, 8.32], [-0.94, 9.11, 9.31], [-2.82, 6.4, 10.3], [4.7, 3.69, 11.29], [-0.94, 7.91, 12.89], [6.58, 4.84, 12.95], [-2.82, 6.47, 16.13], [4.7, 3.41, 16.19], [-0.94, 7.63, 17.79], [6.58, 4.92, 18.76], [-2.82, 7.63, 19.78], [4.7, 4.92, 20.75], [-0.94, 9.14, 22.36], [-0.94, 6.08, 22.41], [-2.82, 7.71, 25.59], [4.7, 4.64, 25.65], [-0.94, 8.86, 27.26], [-0.98, 6.19, 28.24], [4.73, 3.46, 29.3], [-2.86, 6.18, 30.28], [6.58, 5.06, 31.86], [-1.64, 7.5, 32.75], [0.94, 5.23, 6.67], [0.93, 2.16, 6.7], [-4.7, 6.4, 8.32], [2.82, 3.69, 9.31], [0.94, 0.98, 10.3], [0.94, 3.69, 11.29], [2.82, 2.49, 12.89], [2.82, 4.84, 12.95], [0.94, 1.06, 16.13], [0.94, 3.41, 16.19], [2.82, 2.21, 17.79], [2.82, 4.92, 18.76], [0.94, 2.21, 19.78], [0.94, 4.92, 20.75], [2.82, 3.72, 22.36], [-4.7, 6.08, 22.41], [0.94, 2.29, 25.59], [0.94, 4.64, 25.65], [2.82, 3.45, 27.26], [-4.71, 6.13, 28.28], [0.96, 3.45, 29.19], [0.92, 0.81, 30.28], [2.78, 4.92, 31.89], [2.73, 2.12, 31.75], [-6.58, 5.23, 6.67], [0.93, 7.57, 6.7], [2.82, 6.4, 8.32], [-4.7, 3.69, 9.31], [0.94, 6.4, 10.3], [0.94, 9.11, 11.29], [2.82, 7.91, 12.89], [-4.7, 4.84, 12.95], [0.94, 6.47, 16.13], [0.94, 8.83, 16.19], [2.82, 7.63, 17.79], [-4.7, 4.92, 18.76], [0.94, 7.63, 19.78], [-6.58, 4.92, 20.75], [-4.7, 3.72, 22.36], [2.82, 6.08, 22.41], [0.94, 7.71, 25.59], [0.94, 10.06, 25.65], [-4.7, 3.45, 27.26], [2.89, 6.12, 28.2], [0.89, 8.87, 29.29], [1.04, 6.14, 30.07], [-4.62, 4.82, 31.91], [2.75, 7.51, 31.62], [-2.82, 5.23, 6.67], [-2.83, 2.16, 6.7], [-0.94, 0.98, 8.32], [-0.94, 3.69, 9.31], [4.7, 6.4, 10.3], [-2.82, 3.69, 11.29], [-0.94, 2.49, 12.89], [-0.94, 4.84, 12.95], [4.7, 6.47, 16.13], [-2.82, 3.41, 16.19], [-0.94, 2.21, 17.79], [-0.94, 4.92, 18.76], [-2.82, 2.21, 19.78], [-2.82, 4.92, 20.75], [-0.94, 3.72, 22.36], [6.58, 6.08, 22.41], [-2.82, 2.29, 25.59], [-2.82, 4.64, 25.65], [-0.94, 3.45, 27.26], [-0.94, 0.78, 28.28], [-2.84, 3.47, 29.22], [4.72, 6.24, 30.28], [-0.84, 4.86, 31.57], [-0.96, 2.31, 31.82], [1.08, 8.61, 45.3], [-1.21, 8.01, 44.91], [0.21, 10.06, 44.96], [-6.66, 5.58, 43.29], [1.05, 8.56, 42.93], [-5.06, 5.17, 42.6], [-0.63, 8.85, 41.22], [-6.74, 5.48, 40.88], [0.94, 8.42, 40.53], [1.6, 9.37, 39.15], [-0.76, 8.68, 38.82], [-6.84, 5.33, 38.47], [0.09, 7.19, 37.09], [1.51, 9.23, 36.79], [-0.84, 8.58, 36.41], [-0.16, 9.55, 34.92], [0.01, 7.08, 34.79], [1.4, 9.11, 34.45], [-2.68, 5.9, 45.3], [-4.97, 5.3, 44.91], [-3.55, 7.35, 44.96], [-2.9, 8.29, 43.29], [-2.72, 5.85, 42.93], [-1.3, 7.88, 42.6], [-4.4, 6.14, 41.22], [-2.97, 8.19, 40.88], [-2.82, 5.71, 40.53], [-2.16, 6.66, 39.15], [-4.51, 5.97, 38.82], [-3.08, 8.04, 38.47], [-3.68, 4.47, 37.07], [-2.26, 6.51, 36.75], [-4.59, 5.86, 36.39], [-3.95, 6.8, 34.92], [-3.82, 4.34, 34.71], [-2.38, 6.34, 34.32], [6.1, 5.0, 45.3], [3.81, 4.4, 44.91], [5.23, 6.44, 44.96], [-1.65, 1.97, 43.29], [6.06, 4.94, 42.93], [-0.05, 1.56, 42.6], [4.38, 5.24, 41.22], [-1.72, 1.87, 40.88], [5.96, 4.8, 40.53], [6.62, 5.75, 39.15], [4.27, 5.09, 38.84], [-1.82, 1.72, 38.47], [-2.42, 9.01, 37.11], [6.51, 5.62, 36.78], [4.18, 4.99, 36.4], [4.84, 5.91, 34.77], [-2.51, 8.9, 34.81], [6.44, 5.46, 34.26], [2.34, 2.29, 45.3], [0.05, 1.69, 44.91], [1.46, 3.74, 44.96], [2.12, 4.68, 43.29], [2.3, 2.24, 42.93], [3.71, 4.27, 42.6], [0.62, 2.53, 41.22], [2.04, 4.57, 40.88], [2.2, 2.1, 40.53], [2.86, 3.04, 39.15], [0.51, 2.38, 38.82], [1.94, 4.44, 38.48], [-6.18, 6.31, 37.1], [2.77, 2.93, 36.79], [0.42, 2.25, 36.38], [1.08, 3.2, 34.75], [-6.28, 6.16, 34.8], [2.7, 2.77, 34.38], [3.59, 6.8, 45.3], [1.3, 6.2, 44.91], [2.72, 8.25, 44.96], [-4.15, 3.77, 43.29], [3.55, 6.75, 42.93], [-2.56, 3.37, 42.6], [1.87, 7.05, 41.22], [-4.23, 3.67, 40.88], [3.45, 6.61, 40.53], [4.11, 7.56, 39.15], [1.77, 6.91, 38.84], [-4.32, 3.53, 38.47], [2.6, 5.39, 37.08], [4.02, 7.44, 36.78], [1.7, 6.77, 36.41], [2.32, 7.7, 34.77], [2.5, 5.23, 34.71], [3.95, 7.34, 34.39], [-0.17, 4.1, 45.3], [-2.46, 3.49, 44.91], [-1.04, 5.54, 44.96], [-0.39, 6.48, 43.29], [-0.21, 4.04, 42.93], [1.21, 6.08, 42.6], [-1.89, 4.34, 41.22], [-0.47, 6.38, 40.88], [-0.31, 3.9, 40.53], [0.35, 4.85, 39.15], [-2.0, 4.18, 38.82], [-0.58, 6.23, 38.47], [-1.16, 2.68, 37.07], [0.26, 4.72, 36.78], [-2.09, 4.06, 36.35], [-1.43, 4.98, 34.86], [-1.25, 2.52, 34.71], [0.18, 4.63, 34.37]], "largest_force_eV_per_A": 0.074}, "notes_on_the_results": {"warnings": ["The Fermi level has reached r²SCAN's own conduction band, whose carriers hold it back, so the barriers are less sure. The edges are read just behind the relaxed atoms."]}, "run_times": ["structure search with the learned potential PET-MAD and D3 (204 atoms): 290 s on 16 vCPUs (AMD EPYC).", "r²SCAN+rVV10 potentials and edges of a bulk crystal in our DFT code (8 atoms): 10 s on 16 vCPUs (AMD EPYC).", "HSE06 band edges of a bulk crystal in our DFT code (8 atoms): 9 s on 16 vCPUs (AMD EPYC).", "r²SCAN+rVV10 relaxation of a slab in our DFT code, 3 runs (96 to 204 atoms): 61 to 1,189 s each on 16 vCPUs (AMD EPYC, Intel Xeon).", "r²SCAN+rVV10 single point of a slab in our DFT code (204 atoms): 369 s on 60 vCPUs (AMD EPYC).", "r²SCAN+rVV10 single point of a slab in our DFT code, 2 runs (96 to 108 atoms): 63 to 146 s each on 16 vCPUs (AMD EPYC, Intel Xeon)."]}